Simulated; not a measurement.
{"series": "V in conducting carbides, between the sites", "what_changes": "the host", "about": "These values are gathered from the members' own records, and the series may have further members that aren't given here. A pair of members is compared in the methods that have both. The methods disagree on it if two put it in opposite orders, each by more than any stated margin, and it's otherwise too close to tell if one is within that margin. Signs are counted likewise. A percentage is null where the mean size is within the margin. Agreement between methods doesn't show that they're right.", "quantities": [{"quantity": "the solution energy from the guest's element, in eV", "methods_and_checks": ["Calculated in the DFT code at 0 K, at r²SCAN's structures, which began from a learned potential's search. The other methods are single points. These solution energies haven't been checked against measurements."], "members": [{"member": "TiC", "r²SCAN": 6.56, "PBEsol": 6.95, "RPBE": 6.46, "optB86b-vdW": 6.77}, {"member": "Ti₂AlC", "r²SCAN": 1.92, "PBEsol": 2.29, "RPBE": 2.11, "optB86b-vdW": 2.19}, {"member": "Ti₃SiC₂", "r²SCAN": 1.88, "PBEsol": 2.09, "RPBE": 1.96, "optB86b-vdW": 2.12}, {"member": "ZrC", "r²SCAN": 5.51, "PBEsol": 5.95, "RPBE": 5.66, "optB86b-vdW": 5.86}, {"member": "NbC", "note": "Its own record lists a doubt.", "r²SCAN": 6.16, "PBEsol": 6.49, "RPBE": 6.19, "optB86b-vdW": 6.32}, {"member": "Mo₂C", "r²SCAN": 3.96, "PBEsol": 4.01, "RPBE": 4.04, "optB86b-vdW": 3.84}, {"member": "hexagonal MoC", "r²SCAN": 6.47, "PBEsol": 6.28, "RPBE": 6.32, "optB86b-vdW": 6.31}, {"member": "TaC", "r²SCAN": 7.68, "PBEsol": 7.8, "RPBE": 7.58, "optB86b-vdW": 7.64}, {"member": "Ta₂AlC", "r²SCAN": 2.42, "PBEsol": 2.57, "RPBE": 2.45, "optB86b-vdW": 2.46}, {"member": "Ta₂C", "r²SCAN": 5.69, "PBEsol": 5.43, "RPBE": 5.49, "optB86b-vdW": 5.38}, {"member": "WC", "r²SCAN": 8.46, "PBEsol": 8.19, "RPBE": 8.22, "optB86b-vdW": 8.21}, {"member": "W₂C", "r²SCAN": 3.85, "PBEsol": 3.9, "RPBE": 3.97, "optB86b-vdW": 3.73}], "agreement": {"margin": 0.05, "all methods": {"on_each_member's_sign": {"agree": 12, "disagree": 0}, "on_each_pair's_order": {"agree": 63, "disagree": 2, "too_close_to_tell": 1}}, "PBEsol against r²SCAN": {"on_each_member's_sign": {"agree": 12, "disagree": 0}, "on_each_pair's_order": {"agree": 63, "disagree": 2, "too_close_to_tell": 1}, "mean_difference": 0.116, "mean_absolute_difference_as_percent_of_the_mean_size": 4.7, "mean_absolute_difference_in_changes_between_members_as_percent_of_their_mean_size": 11.3}, "RPBE against r²SCAN": {"on_each_member's_sign": {"agree": 12, "disagree": 0}, "on_each_pair's_order": {"agree": 64, "disagree": 1, "too_close_to_tell": 1}, "mean_difference": -0.00917, "mean_absolute_difference_as_percent_of_the_mean_size": 2.4, "mean_absolute_difference_in_changes_between_members_as_percent_of_their_mean_size": 6.5}, "optB86b-vdW against r²SCAN": {"on_each_member's_sign": {"agree": 12, "disagree": 0}, "on_each_pair's_order": {"agree": 63, "disagree": 1, "too_close_to_tell": 2}, "mean_difference": 0.0225, "mean_absolute_difference_as_percent_of_the_mean_size": 3.7, "mean_absolute_difference_in_changes_between_members_as_percent_of_their_mean_size": 10.0}}}, {"quantity": "the migration barrier as an interstitial, along the easiest direction, in eV", "methods_and_checks": ["Calculated in the DFT code at 0 K, at r²SCAN's structures, which began from a learned potential's search. The other methods are single points. Interstitials' barriers in compounds haven't been checked against measurements."], "members": [{"member": "TiC", "r²SCAN": 1.07, "PBEsol": 0.8, "RPBE": 0.91, "optB86b-vdW": 0.84}, {"member": "Ti₂AlC", "r²SCAN": 0.49, "PBEsol": 0.43, "RPBE": 0.42, "optB86b-vdW": 0.42}, {"member": "Ti₃SiC₂", "r²SCAN": 0.88, "PBEsol": 0.91, "RPBE": 0.88, "optB86b-vdW": 0.87}, {"member": "ZrC", "r²SCAN": 1.91, "PBEsol": 1.59, "RPBE": 1.64, "optB86b-vdW": 1.6}, {"member": "NbC", "note": "Its own record lists a doubt.", "r²SCAN": 1.11, "PBEsol": 0.94, "RPBE": 1.01, "optB86b-vdW": 0.98}, {"member": "Mo₂C", "r²SCAN": 1.03, "PBEsol": 1.03, "RPBE": 0.93, "optB86b-vdW": 1.01}, {"member": "hexagonal MoC", "r²SCAN": 1.75, "PBEsol": 1.7, "RPBE": 1.63, "optB86b-vdW": 1.66}, {"member": "TaC", "r²SCAN": 0.99, "PBEsol": 0.87, "RPBE": 0.92, "optB86b-vdW": 0.89}, {"member": "Ta₂AlC", "r²SCAN": 1.0, "PBEsol": 0.88, "RPBE": 0.87, "optB86b-vdW": 0.88}, {"member": "Ta₂C", "r²SCAN": 2.88, "PBEsol": 2.86, "RPBE": 2.77, "optB86b-vdW": 2.79}, {"member": "WC", "r²SCAN": 2.35, "PBEsol": 2.2, "RPBE": 2.2, "optB86b-vdW": 2.19}, {"member": "W₂C", "r²SCAN": 1.19, "PBEsol": 1.26, "RPBE": 1.12, "optB86b-vdW": 1.2}], "agreement": {"margin": 0.05, "all methods": {"on_each_member's_sign": {"agree": 12, "disagree": 0}, "on_each_pair's_order": {"agree": 52, "disagree": 5, "too_close_to_tell": 9}}, "PBEsol against r²SCAN": {"on_each_member's_sign": {"agree": 12, "disagree": 0}, "on_each_pair's_order": {"agree": 53, "disagree": 5, "too_close_to_tell": 8}, "mean_difference": -0.0983, "mean_absolute_difference_as_percent_of_the_mean_size": 8.3, "mean_absolute_difference_in_changes_between_members_as_percent_of_their_mean_size": 18.1}, "RPBE against r²SCAN": {"on_each_member's_sign": {"agree": 12, "disagree": 0}, "on_each_pair's_order": {"agree": 54, "disagree": 0, "too_close_to_tell": 12}, "mean_difference": -0.112, "mean_absolute_difference_as_percent_of_the_mean_size": 8.1, "mean_absolute_difference_in_changes_between_members_as_percent_of_their_mean_size": 9.4}, "optB86b-vdW against r²SCAN": {"on_each_member's_sign": {"agree": 12, "disagree": 0}, "on_each_pair's_order": {"agree": 54, "disagree": 1, "too_close_to_tell": 11}, "mean_difference": -0.11, "mean_absolute_difference_as_percent_of_the_mean_size": 8.0, "mean_absolute_difference_in_changes_between_members_as_percent_of_their_mean_size": 13.7}}}]}